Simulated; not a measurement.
{"formula": "Ba4N2F", "space_group": "R-3m", "property": "orbital make-up of the electronic states", "method": {"name": "r²SCAN+rVV10, with Löwdin's projections of the states", "program": "our DFT code", "known_error": "In our tests on 61 crystals, our DFT code and VASP agreed within 0.05 eV on a centre and 1 point on a share nine times in ten, but another choice of orbitals often changes a share by 10 to 60% of itself, and typically moves a centre by 0.1 eV, or by 0.3 for an early metal's d and 0.7 for a metal's p."}, "notes": ["Our DFT code projects the states on free atoms' orbitals, made orthogonal by Löwdin's method, and our own script averages over energy, so counts and shares are approximate.", "A shell's centre is the mean energy of the middle 80% of its filled states, over all its element's atoms, and its marks are the means around their 10% and 90% points. Its count includes its share of the bonds, so a formally empty shell has one too.", "What a shell has below the lowest energy that is counted, as in the 2s bands of N, O and F, is left out, so its count can be short.", "Energies are from the Fermi level, and states are counted down to −12 eV, or −17 for Ba 5p. A shell may have gaps between its marks, so its centre is a mean and needn't be a level. Weight in a distant band can pull a mark far out, and the centre too.", "Densities of states are of both spins, and are converged to about 5%, except beside narrow peaks and in dips. Those at the Fermi level are averaged over about 0.1 eV, so beside a steep edge they take in its tail.", "The rest of the states lies in shells that aren't named, such as most elements' outer s, or in no orbital, as between the atoms. Most metals' empty p shells aren't projected on, so their neighbours' counts and shares take in part of that weight.", "The empty d shell of Ba is projected on for the shares, and not for the counts.", "The d shell of Ba is wide enough to take in part of the neighbours' states, so its weight at the Fermi level can be too high.", "These states are calculated without spin–orbit coupling, which would split Ba 5p."], "values": {"filled_shells": {"Ba 5p": {"electrons_per_atom": 5.9, "centre_eV": -13.8, "lower_mark_eV": -15.0, "upper_mark_eV": -12.7}, "N 2p": {"electrons_per_atom": 4.7, "centre_eV": -1.86, "lower_mark_eV": -2.3, "upper_mark_eV": -1.6}, "F 2p": {"electrons_per_atom": 5.7, "centre_eV": -7.1, "lower_mark_eV": -7.1, "upper_mark_eV": -7.1}}, "states_at_the_fermi_level_per_eV_per_atom": 0.33, "mean_states_per_eV_per_atom_in_ranges_from_the_fermi_level": {"−1.5 to 0 eV": 0.1, "−0.3 to 0 eV": 0.21, "0 to 0.3 eV": 0.27, "0 to 1.5 eV": 0.54}, "shares_at_the_fermi_level_percent": {"Ba 5d": 76, "N 2p": 7, "the rest": 17}, "states_at_the_fermi_level_per_eV_per_atom_of_its_element": {"Ba 5d": 0.44, "N 2p": 0.08, "F 2p": 0.003}}, "structure": {"cell": {"a": 3.966, "c": 42.612}, "sites": [["Ba", "6c", 0, 0, 0.1118], ["Ba", "6c", 0, 0, 0.2918], ["N", "6c", 0, 0, 0.4105], ["F", "3a", 0, 0, 0]], "relaxed_in": "r²SCAN+rVV10", "starting_structure": "a guess, made by putting other elements into another crystal's structure, and relaxing or resizing it with learned potentials"}, "ground_state": {"method": "r²SCAN+rVV10", "program": "our DFT code", "energy_above_hull_meV_per_atom": 0, "magnetic_order": "none"}, "notes_on_the_results": {"notes": ["Within 1.5 eV of the Fermi level the density of states, per eV and atom and averaged over about 0.1 eV, is highest (0.89) at the lower end of that range. Unaveraged, it is under 0.002, as in a gap or a very light band, from about −1.49 to −1.24 eV."]}, "run_times": {"this_property": ["Our DFT code, r²SCAN+rVV10 single point with density of states, 2 runs (7 atoms, 10×10×10 k-mesh, 19×19×19 k-mesh for the density of states): 38 to 44 s each on 16 vCPUs (AMD EPYC).", "Of these, the runs added for the analysis of the shells (methods run: r²SCAN+rVV10) used 10 vCPU-minutes.", "Of these, the runs added for the analysis of the Fermi level (methods run: r²SCAN+rVV10) used 12 vCPU-minutes.", "A calculation may also rest on runs that weren't added for it."]}}